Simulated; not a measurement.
{"material": "P6/mmm Li₃N(11-20) on Imma Zn₂SnO₄(001) [spinel (100)]", "family": "junctions of semiconductors and insulators", "design": {"substrate": "Zn2SnO4", "film": "Li3N", "fit": 1}, "method": "One abrupt interface between two stoichiometric slabs in vacuum, at 0 K, with the film strained to the substrate. Indices are on the axes of each space group's standard setting. Each crystal was relaxed beforehand in r²SCAN+rVV10 in VASP. The learned potential PET-MAD ranked its faces and endings, and with D3 chose the arrangement, and but for magnetic metals and some other magnets set the film's thinning and inner displacements and each slab's far face, which DFT holds as they are. r²SCAN+rVV10 in our DFT code (PAW, 480 eV, dipole correction) relaxed up to 6 Å on each side of the interface, and the same atoms of each slab alone, for up to three pairs of endings. The values are those of the pair with the highest work of separation less the cost of its two cuts, which is the potential's less what the bare slabs gain in DFT. Band edges are those of the unstrained bulk crystals in HSE06, plus any spin–orbit shift from r²SCAN in VASP, lined up by the atoms' potentials in each slab's middle, and followed to the interface along any field there.", "check_against_measurements": {"summary": "The valence offsets were compared with published measurements on 103 pairs, whatever face was measured, and the conduction offsets on 40, many of them derived from measured gaps. They were 0.91 and 0.93 eV off (root mean square). Half of the valence offsets were within 0.38 eV, but 19 missed by over 1 eV, and the worst by 3.9 eV. Sorted afterwards, those with a face that is said to be made neutral by a partly filled plane, or with a warning of a field, did no better than predicting no change, and those with a gap of over 6 eV were about 1.2 eV off. The work and the dipole are unchecked. About a fifth of the library was added after this comparison: most of its magnets, ordered alloys and semimetals, every crystal of over 24 atoms, and those with Pr, Nd or a noble gas.", "properties": {"valence offset": {"bar": "missed, with a mean error in a change of 0.92 eV, against a bar of 0.35 and 1.76 for predicting no change", "least_change_taken_as_resolved": "0.95 eV"}, "conduction offset": {"bar": "missed, with a mean error in a change of 0.70 eV, against a bar of 0.35 and 1.42 for predicting no change", "least_change_taken_as_resolved": "0.95 eV"}}}, "known_limit": "Our DFT code often warns that a k-mesh, which is shifted off Γ, lacks the crystal's symmetry. For 107 bulk crystals with that warning, the HSE06 gaps were within 0.1 eV of VASP's. Its effect on the slabs is untested.", "warnings": ["Zn₂SnO₄ is a small ordered cell, which stands for a crystal whose mixed atoms are usually disordered. Its gap and band edges may differ from a random one's by a few tenths of an eV.", "Nothing tests how far the two crystals would react in time, or whether this interface could be grown. Other faces, endings or oxygen contents can give very different values."], "caution": "Some of these results are doubtful; see the notes after them.", "substrate": {"formula": "Zn2SnO4", "space_group": "Imma", "lattice_lengths_A": [5.984, 6.236, 8.66], "face": "(001)", "cells_in_the_ending": 1, "outer_planes_before_relaxing": "Sn₂O₄, Zn at 1.2 Å, Zn₂O₄ at 2.2 Å", "on_the_relaxed_bare_face": "each element's outermost atom lies at a depth of 0.0 Å for O, 0.2 Å for Sn and 1.2 Å for Zn", "hse06_gap_eV": 2.82, "r2scan_rvv10_gap_without_spin_orbit_coupling_eV": 1.53, "spin_orbit_coupling_included": true, "bare_ionisation_energy_eV": 6.77, "bare_electron_affinity_eV": 3.95}, "film": {"formula": "Li3N", "space_group": "P6/mmm", "lattice_lengths_A": [3.611, 3.611, 3.853], "face": "(11-20)", "cells_in_the_ending": 1, "outer_planes_before_relaxing": "Li₃N, Li₃N at 1.8 Å", "on_the_relaxed_bare_face": "each element's outermost atom lies at a depth of 0.0 Å for Li and 1.7 Å for N", "note": "The lattice lengths are the unstrained crystal's, and the bare levels the strained film's.", "hse06_gap_eV": 2.01, "r2scan_rvv10_gap_without_spin_orbit_coupling_eV": 1.44, "spin_orbit_coupling_included": false, "bare_ionisation_energy_eV": 2.85, "bare_electron_affinity_eV": 0.84}, "fit": "3 cells of Li₃N(11-20) on 2 of Zn₂SnO₄(001), with [1-100] along [010], in 74.6 Å² and 324 atoms; the film is strained by +3.5% and −0.3% in the plane and +0.0% along its normal", "values": {"valence_offset_eV": 2.13, "conduction_offset_eV": 1.33, "work_of_separation_J_per_m2": 2.12, "shortest_distance_across_A": 1.83, "interface_dipole_eV": -1.79, "alignment": "staggered (type II), with the lower conduction edge in Zn₂SnO₄ and the higher valence edge in Li₃N"}, "standard_errors": {"valence_offset_eV": 0.2, "conduction_offset_eV": 0.2, "interface_dipole_eV": 0.2}, "definitions": {"valence_offset_eV": "The film's valence edge less the substrate's.", "conduction_offset_eV": "The film's conduction edge less the substrate's.", "work_of_separation_J_per_m2": "The energy to part the interface into two relaxed slabs, with the film still strained.", "shortest_distance_across_A": "The shortest distance between an atom of the substrate and one of the film.", "interface_dipole_eV": "How far joining raises the film's levels against the substrate's, from where a common vacuum level puts them.", "standard_errors": "Rough allowances for tied endings, a field in a slab, charge in r²SCAN's bands or a semimetal's gap on the k-mesh. They aren't statistical, and leave out the method's own error."}, "search": ["the learned potential PET-MAD, with D3's dispersion, relaxed 32 placings of 2 pairs of endings, and has a work of separation of 2.23 J/m² for this one", "Zn₂SnO₄ ends, before relaxing and in one cell of its face, in Sn₂O₄, Zn at 1.2 Å, Zn₂O₄ at 2.2 Å", "Li₃N ends, before relaxing and in one cell of its face, in Li₃N, Li₃N at 1.8 Å", "Zn₂SnO₄'s indices are on its ordered cell's axes, and its (001) is the (100) face of its parent spinel"], "other_endings": ["in the same DFT with Zn₂SnO₄ ending in Zn, Zn₂O₄ at 0.9 Å, Zn at 1.9 Å, which ranks 0.40 J/m² behind: valence offset +2.52 eV, conduction offset +1.71 eV, dipole −1.44 eV and work of separation 1.70 J/m², with a bare ionisation energy of 6.81 eV for Zn₂SnO₄ and Li–O nearest across (its joined cell's furthest atom, of Li, moved 1.35 Å; less sure, for a field in a slab, charge in r²SCAN's own bands, states deep in a bare slab's gap, a rearranged joined cell, a rearranged bare slab and the start of a reaction or of mixing)"], "bonding": "shortest distance across 1.83 Å (Li–O, the film's atom first); contacts within 1.17 times their covalent radii and 0.7 Å of both atoms' shortest: Li–O 14.7 per nm² at 1.83–2.24 Å, N–Sn 2.7 per nm² at 2.02 Å, Li–Zn 1.3 per nm² at 2.47 Å, Li–Sn 2.7 per nm² at 2.67–2.69 Å", "structure": {"cell_A": [[0.0, 6.236, 0.0], [-11.969, 0.0, 0.0], [0.0, 0.0, 61.44]], "symbols": "Zn O O Zn Zn O O Zn O O Sn Sn O O Zn O O Zn Zn O O Zn O O Sn Sn O O Zn O O Zn Zn O O Zn O O Sn Sn O O Zn O O Zn Zn O O Zn O O Sn Sn O O Zn O O Zn Zn O O Zn O O Sn Sn O O Zn O O Zn Zn O O Zn O O Sn Sn O O Zn O O Zn Zn O O Zn O O Sn Sn O O Zn O O Zn Zn O O Zn O O Sn Sn O O Zn O O Zn Zn O O Zn O O Sn Sn O O Zn O O Zn Zn O O Zn O O Sn Sn O O Zn O O Zn Zn O O Zn O O Sn Sn O O Zn O O Zn Zn O O Zn O O Sn Sn O O Li Li Li N Li Li Li N Li Li Li N Li Li Li N Li Li Li N Li Li Li N Li Li Li N Li Li Li N Li Li Li N Li Li Li N Li Li Li N Li Li Li N Li Li Li N Li Li Li N Li Li Li N Li Li Li N Li Li Li N Li Li Li N Li Li Li N Li Li Li N Li Li Li N Li Li Li N Li Li Li N Li Li Li N Li Li Li N Li Li Li N Li Li Li N Li Li Li N Li Li Li N Li Li Li N Li Li Li N Li Li Li N Li Li Li N Li Li Li N Li Li Li N Li Li Li N Li Li Li N Li Li Li N Li Li Li N", "substrate_atoms": 168, "positions_from_the_learned_potential_A": [[-3.01, 4.68, 6.88], [-5.99, 0.12, 7.13], [-5.99, 2.99, 7.13], [-4.68, 1.56, 7.28], [-1.32, 1.56, 7.27], [-3.0, 2.91, 7.32], [-3.0, 0.2, 7.32], [-5.99, 4.68, 8.0], [-4.38, 1.56, 9.43], [-1.61, 1.56, 9.44], [-2.99, 3.1, 9.43], [-2.99, 0.02, 9.43], [-1.63, 4.68, 9.36], [-4.35, 4.68, 9.36], [-5.98, 1.56, 10.63], [-2.99, 3.23, 11.47], [-2.99, 6.12, 11.47], [-1.5, 4.68, 11.56], [-4.49, 4.68, 11.56], [-5.98, 6.13, 11.69], [-5.98, 3.22, 11.69], [-2.99, 1.56, 12.5], [-1.4, 4.68, 13.72], [-4.59, 4.68, 13.72], [-5.98, 0.0, 13.72], [-5.98, 3.12, 13.72], [-4.59, 1.56, 13.73], [-1.4, 1.56, 13.73], [-2.99, 4.68, 14.95], [-5.98, 0.11, 15.76], [-5.98, 3.01, 15.76], [-4.49, 1.56, 15.89], [-1.5, 1.56, 15.89], [-2.99, 3.01, 16.02], [-2.99, 0.11, 16.02], [-5.98, 4.68, 16.83], [-4.39, 1.56, 18.05], [-1.59, 1.56, 18.05], [-2.99, 3.12, 18.05], [-2.99, 0.0, 18.05], [-1.59, 4.68, 18.06], [-4.39, 4.68, 18.06], [-5.98, 1.56, 19.28], [-2.99, 3.22, 20.09], [-2.99, 6.13, 20.09], [-1.5, 4.68, 20.22], [-4.49, 4.68, 20.22], [-5.98, 6.13, 20.35], [-5.98, 3.22, 20.35], [-2.99, 1.56, 21.16], [-1.4, 4.68, 22.38], [-4.59, 4.68, 22.38], [-5.98, 0.0, 22.38], [-5.98, 3.12, 22.38], [-4.59, 1.56, 22.39], [-1.4, 1.56, 22.39], [-2.99, 4.68, 23.61], [-5.98, 0.11, 24.42], [-5.98, 3.01, 24.42], [-4.49, 1.56, 24.55], [-1.5, 1.56, 24.55], [-2.99, 3.01, 24.68], [-2.99, 0.11, 24.68], [-5.98, 4.68, 25.49], [-4.37, 1.53, 26.75], [-1.61, 1.53, 26.73], [-2.99, 3.1, 26.72], [-2.99, 6.21, 26.67], [-1.59, 4.66, 26.72], [-4.39, 4.66, 26.72], [-5.98, 1.48, 27.91], [-3.0, 3.21, 28.79], [-2.99, 6.03, 28.73], [-1.42, 4.69, 28.79], [-4.57, 4.69, 28.79], [-5.95, 6.14, 29.16], [-6.03, 3.22, 28.85], [-3.0, 1.43, 29.7], [-1.37, 4.43, 31.04], [-4.6, 4.45, 31.09], [-5.82, 6.18, 31.25], [-6.08, 3.03, 30.82], [-4.52, 1.69, 31.01], [-1.45, 1.67, 31.01], [-8.99, 4.68, 6.88], [-0.0, 0.12, 7.13], [-0.0, 2.99, 7.13], [-10.66, 1.56, 7.28], [-7.3, 1.56, 7.27], [-8.98, 2.91, 7.32], [-8.98, 0.2, 7.32], [-0.0, 4.68, 8.0], [-10.36, 1.56, 9.43], [-7.59, 1.56, 9.44], [-8.98, 3.1, 9.43], [-8.98, 0.02, 9.43], [-7.62, 4.68, 9.36], [-10.34, 4.68, 9.36], [-11.97, 1.56, 10.63], [-8.98, 3.23, 11.47], [-8.98, 6.12, 11.47], [-7.48, 4.68, 11.56], [-10.47, 4.68, 11.56], [-11.97, 6.13, 11.69], [-11.97, 3.22, 11.69], [-8.98, 1.56, 12.5], [-7.38, 4.68, 13.72], [-10.57, 4.68, 13.72], [-11.97, 0.0, 13.72], [-11.97, 3.12, 13.72], [-10.57, 1.56, 13.73], [-7.38, 1.56, 13.73], [-8.98, 4.68, 14.95], [-11.97, 0.11, 15.76], [-11.97, 3.01, 15.76], [-10.47, 1.56, 15.89], [-7.48, 1.56, 15.89], [-8.98, 3.01, 16.02], [-8.98, 0.11, 16.02], [-11.97, 4.68, 16.83], [-10.38, 1.56, 18.05], [-7.58, 1.56, 18.05], [-8.98, 3.12, 18.05], [-8.98, 0.0, 18.05], [-7.58, 4.68, 18.06], [-10.38, 4.68, 18.06], [-11.97, 1.56, 19.28], [-8.98, 3.22, 20.09], [-8.98, 6.13, 20.09], [-7.48, 4.68, 20.22], [-10.47, 4.68, 20.22], [-11.97, 6.13, 20.35], [-11.97, 3.22, 20.35], [-8.98, 1.56, 21.16], [-7.38, 4.68, 22.38], [-10.57, 4.68, 22.38], [-11.97, 0.0, 22.38], [-11.97, 3.12, 22.38], [-10.57, 1.56, 22.39], [-7.38, 1.56, 22.39], [-8.98, 4.68, 23.61], [-11.97, 0.11, 24.42], [-11.97, 3.01, 24.42], [-10.47, 1.56, 24.55], [-7.48, 1.56, 24.55], [-8.98, 3.01, 24.68], [-8.98, 0.11, 24.68], [-11.97, 4.68, 25.49], [-10.35, 1.57, 26.73], [-7.58, 1.56, 26.75], [-8.97, 3.14, 26.71], [-8.97, 0.01, 26.69], [-7.56, 4.71, 26.76], [-10.37, 4.71, 26.75], [-11.96, 1.47, 27.89], [-8.98, 3.29, 28.78], [-8.98, 6.17, 28.79], [-7.48, 4.76, 28.9], [-10.48, 4.77, 28.88], [-0.04, 6.16, 29.14], [-11.93, 3.22, 28.81], [-8.94, 1.63, 29.78], [-7.33, 4.61, 31.13], [-10.64, 4.64, 31.07], [-0.15, 6.2, 31.23], [-11.86, 3.02, 30.78], [-10.53, 1.53, 31.11], [-7.41, 1.52, 31.17], [-10.91, 0.06, 54.56], [-0.94, 4.44, 54.55], [-0.93, 1.9, 54.55], [-0.94, 0.06, 54.31], [-10.91, 3.17, 52.82], [-0.94, 1.09, 52.66], [-0.93, 5.26, 52.66], [-0.93, 3.17, 52.85], [-10.91, 0.06, 50.91], [-0.94, 4.21, 50.92], [-0.93, 2.14, 50.92], [-0.94, 0.06, 50.88], [-10.91, 3.18, 49.14], [-0.93, 1.1, 49.14], [-0.93, 5.26, 49.14], [-0.93, 3.18, 49.14], [-10.91, 0.06, 47.33], [-0.93, 4.22, 47.33], [-0.93, 2.14, 47.33], [-0.93, 0.06, 47.33], [-10.91, 3.18, 45.53], [-0.93, 1.1, 45.53], [-0.93, 5.26, 45.53], [-0.93, 3.18, 45.53], [-10.91, 0.06, 43.72], [-0.93, 4.22, 43.72], [-0.93, 2.14, 43.72], [-0.93, 0.06, 43.72], [-10.91, 3.18, 41.92], [-0.93, 1.1, 41.92], [-0.93, 5.26, 41.92], [-0.93, 3.18, 41.92], [-10.91, 0.06, 40.11], [-0.93, 4.22, 40.11], [-0.93, 2.14, 40.11], [-0.93, 0.06, 40.11], [-10.91, 3.18, 38.31], [-0.93, 1.1, 38.31], [-0.93, 5.26, 38.31], [-0.93, 3.18, 38.31], [-10.87, 0.07, 36.68], [-0.8, 4.16, 36.53], [-1.04, 2.08, 36.48], [-0.91, 0.06, 36.57], [-10.84, 3.12, 34.52], [-0.42, 1.17, 34.7], [-1.05, 5.32, 34.83], [-0.96, 3.15, 34.64], [-10.72, 5.59, 33.47], [-1.2, 4.32, 33.0], [-1.66, 1.55, 32.93], [-0.56, 6.19, 33.2], [-2.93, 0.06, 54.56], [-4.92, 4.44, 54.55], [-4.92, 1.9, 54.55], [-4.93, 0.06, 54.31], [-2.93, 3.17, 52.82], [-4.93, 1.09, 52.66], [-4.92, 5.26, 52.66], [-4.92, 3.17, 52.85], [-2.93, 0.06, 50.91], [-4.93, 4.21, 50.92], [-4.92, 2.14, 50.92], [-4.92, 0.06, 50.88], [-2.93, 3.18, 49.14], [-4.92, 1.1, 49.14], [-4.92, 5.26, 49.14], [-4.92, 3.18, 49.14], [-2.93, 0.06, 47.33], [-4.92, 4.22, 47.33], [-4.92, 2.14, 47.33], [-4.92, 0.06, 47.33], [-2.93, 3.18, 45.53], [-4.92, 1.1, 45.53], [-4.92, 5.26, 45.53], [-4.92, 3.18, 45.53], [-2.93, 0.06, 43.72], [-4.92, 4.22, 43.72], [-4.92, 2.14, 43.72], [-4.92, 0.06, 43.72], [-2.93, 3.18, 41.92], [-4.92, 1.1, 41.92], [-4.92, 5.26, 41.92], [-4.92, 3.18, 41.92], [-2.93, 0.06, 40.11], [-4.92, 4.22, 40.11], [-4.92, 2.14, 40.11], [-4.92, 0.06, 40.11], [-2.93, 3.18, 38.31], [-4.92, 1.1, 38.31], [-4.92, 5.26, 38.31], [-4.92, 3.18, 38.31], [-2.93, 0.07, 36.56], [-4.77, 4.33, 36.4], [-4.96, 2.2, 36.52], [-4.96, 0.08, 36.6], [-2.91, 3.13, 34.83], [-4.88, 0.9, 34.84], [-5.8, 5.08, 34.62], [-4.85, 3.17, 34.6], [-3.0, 3.68, 30.71], [-4.35, 4.66, 33.07], [-4.63, 1.9, 32.99], [-5.44, 0.11, 33.22], [-6.92, 0.06, 54.56], [-8.91, 4.44, 54.55], [-8.91, 1.9, 54.55], [-8.92, 0.06, 54.31], [-6.92, 3.17, 52.82], [-8.92, 1.09, 52.66], [-8.91, 5.26, 52.66], [-8.91, 3.17, 52.85], [-6.92, 0.06, 50.91], [-8.92, 4.21, 50.92], [-8.91, 2.14, 50.92], [-8.91, 0.06, 50.88], [-6.92, 3.18, 49.14], [-8.91, 1.1, 49.14], [-8.91, 5.26, 49.14], [-8.91, 3.18, 49.14], [-6.92, 0.06, 47.33], [-8.91, 4.22, 47.33], [-8.91, 2.14, 47.33], [-8.91, 0.06, 47.33], [-6.92, 3.18, 45.53], [-8.91, 1.1, 45.53], [-8.91, 5.26, 45.53], [-8.91, 3.18, 45.53], [-6.92, 0.06, 43.72], [-8.91, 4.22, 43.72], [-8.91, 2.14, 43.72], [-8.91, 0.06, 43.72], [-6.92, 3.18, 41.92], [-8.91, 1.1, 41.92], [-8.91, 5.26, 41.92], [-8.91, 3.18, 41.92], [-6.92, 0.06, 40.11], [-8.91, 4.22, 40.11], [-8.91, 2.14, 40.11], [-8.91, 0.06, 40.11], [-6.92, 3.18, 38.31], [-8.91, 1.1, 38.31], [-8.91, 5.26, 38.31], [-8.91, 3.18, 38.31], [-6.97, 0.15, 36.69], [-8.83, 4.92, 35.31], [-8.9, 2.51, 36.49], [-8.92, 0.18, 36.68], [-6.86, 2.82, 34.63], [-9.04, 0.93, 34.94], [-8.39, 4.19, 33.04], [-8.84, 2.87, 34.43], [-7.31, 0.63, 33.32], [-9.0, 5.6, 31.45], [-9.36, 1.64, 32.75], [-8.94, 5.99, 33.43]], "relaxed_positions_A": [[-3.01, 4.68, 6.88], [-5.99, 0.12, 7.13], [-5.99, 2.99, 7.13], [-4.68, 1.56, 7.28], [-1.32, 1.56, 7.27], [-3.0, 2.91, 7.32], [-3.0, 0.2, 7.32], [-5.99, 4.68, 8.0], [-4.38, 1.56, 9.43], [-1.61, 1.56, 9.44], [-2.99, 3.1, 9.43], [-2.99, 0.02, 9.43], [-1.63, 4.68, 9.36], [-4.35, 4.68, 9.36], [-5.98, 1.56, 10.63], [-2.99, 3.23, 11.47], [-2.99, 6.12, 11.47], [-1.5, 4.68, 11.56], [-4.49, 4.68, 11.56], [-5.98, 6.13, 11.69], [-5.98, 3.22, 11.69], [-2.99, 1.56, 12.5], [-1.4, 4.68, 13.72], [-4.59, 4.68, 13.72], [-5.98, 0.0, 13.72], [-5.98, 3.12, 13.72], [-4.59, 1.56, 13.73], [-1.4, 1.56, 13.73], [-2.99, 4.68, 14.95], [-5.98, 0.11, 15.76], [-5.98, 3.01, 15.76], [-4.49, 1.56, 15.89], [-1.5, 1.56, 15.89], [-2.99, 3.01, 16.02], [-2.99, 0.11, 16.02], [-5.98, 4.68, 16.83], [-4.39, 1.56, 18.05], [-1.59, 1.56, 18.05], [-2.99, 3.12, 18.05], [-2.99, 0.0, 18.05], [-1.59, 4.68, 18.06], [-4.39, 4.68, 18.06], [-5.98, 1.56, 19.28], [-2.99, 3.22, 20.09], [-2.99, 6.13, 20.09], [-1.5, 4.68, 20.22], [-4.49, 4.68, 20.22], [-5.98, 6.13, 20.35], [-5.98, 3.22, 20.35], [-2.99, 1.56, 21.16], [-1.4, 4.68, 22.38], [-4.59, 4.68, 22.38], [-5.98, 0.0, 22.38], [-5.98, 3.12, 22.38], [-4.59, 1.56, 22.39], [-1.4, 1.56, 22.39], [-2.99, 4.68, 23.61], [-5.98, 0.11, 24.42], [-5.98, 3.01, 24.42], [-4.49, 1.56, 24.55], [-1.5, 1.56, 24.55], [-2.99, 3.01, 24.68], [-2.99, 0.11, 24.68], [-5.98, 4.68, 25.49], [-4.38, 1.53, 26.73], [-1.61, 1.54, 26.72], [-3.0, 3.1, 26.72], [-3.0, 6.21, 26.69], [-1.6, 4.66, 26.72], [-4.39, 4.66, 26.72], [-6.0, 1.47, 27.91], [-3.0, 3.21, 28.79], [-3.01, 6.04, 28.73], [-1.41, 4.71, 28.8], [-4.59, 4.69, 28.8], [-5.96, 6.14, 29.16], [-6.04, 3.21, 28.84], [-3.0, 1.43, 29.74], [-1.37, 4.49, 31.02], [-4.63, 4.43, 31.07], [-5.85, 6.16, 31.27], [-6.1, 3.0, 30.82], [-4.54, 1.65, 31.01], [-1.46, 1.71, 31.03], [-8.99, 4.68, 6.88], [-0.0, 0.12, 7.13], [-0.0, 2.99, 7.13], [-10.66, 1.56, 7.28], [-7.3, 1.56, 7.27], [-8.98, 2.91, 7.32], [-8.98, 0.2, 7.32], [-0.0, 4.68, 8.0], [-10.36, 1.56, 9.43], [-7.59, 1.56, 9.44], [-8.98, 3.1, 9.43], [-8.98, 0.02, 9.43], [-7.62, 4.68, 9.36], [-10.34, 4.68, 9.36], [-11.97, 1.56, 10.63], [-8.98, 3.23, 11.47], [-8.98, 6.12, 11.47], [-7.48, 4.68, 11.56], [-10.47, 4.68, 11.56], [-11.97, 6.13, 11.69], [-11.97, 3.22, 11.69], [-8.98, 1.56, 12.5], [-7.38, 4.68, 13.72], [-10.57, 4.68, 13.72], [-11.97, 0.0, 13.72], [-11.97, 3.12, 13.72], [-10.57, 1.56, 13.73], [-7.38, 1.56, 13.73], [-8.98, 4.68, 14.95], [-11.97, 0.11, 15.76], [-11.97, 3.01, 15.76], [-10.47, 1.56, 15.89], [-7.48, 1.56, 15.89], [-8.98, 3.01, 16.02], [-8.98, 0.11, 16.02], [-11.97, 4.68, 16.83], [-10.38, 1.56, 18.05], [-7.58, 1.56, 18.05], [-8.98, 3.12, 18.05], [-8.98, 0.0, 18.05], [-7.58, 4.68, 18.06], [-10.38, 4.68, 18.06], [-11.97, 1.56, 19.28], [-8.98, 3.22, 20.09], [-8.98, 6.13, 20.09], [-7.48, 4.68, 20.22], [-10.47, 4.68, 20.22], [-11.97, 6.13, 20.35], [-11.97, 3.22, 20.35], [-8.98, 1.56, 21.16], [-7.38, 4.68, 22.38], [-10.57, 4.68, 22.38], [-11.97, 0.0, 22.38], [-11.97, 3.12, 22.38], [-10.57, 1.56, 22.39], [-7.38, 1.56, 22.39], [-8.98, 4.68, 23.61], [-11.97, 0.11, 24.42], [-11.97, 3.01, 24.42], [-10.47, 1.56, 24.55], [-7.48, 1.56, 24.55], [-8.98, 3.01, 24.68], [-8.98, 0.11, 24.68], [-11.97, 4.68, 25.49], [-10.36, 1.57, 26.71], [-7.59, 1.56, 26.71], [-8.97, 3.14, 26.72], [-8.97, 0.02, 26.7], [-7.57, 4.71, 26.74], [-10.38, 4.71, 26.74], [-11.96, 1.51, 27.89], [-8.98, 3.29, 28.76], [-8.97, 6.18, 28.77], [-7.49, 4.76, 28.91], [-10.49, 4.8, 28.89], [-0.05, 6.2, 29.13], [-11.92, 3.24, 28.83], [-8.96, 1.64, 29.79], [-7.35, 4.59, 31.09], [-10.64, 4.69, 31.03], [-0.15, 6.25, 31.23], [-11.85, 3.06, 30.81], [-10.53, 1.56, 31.11], [-7.42, 1.49, 31.15], [-10.88, -0.01, 54.61], [-0.91, 4.38, 54.6], [-0.9, 1.84, 54.6], [-0.91, -0.01, 54.36], [-10.88, 3.11, 52.87], [-0.92, 1.02, 52.71], [-0.9, 5.2, 52.71], [-0.91, 3.11, 52.9], [-10.88, -0.01, 50.96], [-0.91, 4.15, 50.97], [-0.9, 2.08, 50.97], [-0.91, -0.0, 50.93], [-10.88, 3.11, 49.19], [-0.91, 1.03, 49.19], [-0.91, 5.19, 49.19], [-0.91, 3.11, 49.19], [-10.88, -0.0, 47.39], [-0.91, 4.15, 47.39], [-0.91, 2.07, 47.39], [-0.91, -0.0, 47.39], [-10.88, 3.11, 45.58], [-0.91, 1.03, 45.58], [-0.91, 5.19, 45.58], [-0.91, 3.11, 45.58], [-10.88, -0.0, 43.77], [-0.91, 4.15, 43.77], [-0.91, 2.07, 43.77], [-0.91, -0.0, 43.77], [-10.88, 3.11, 41.97], [-0.91, 1.03, 41.97], [-0.91, 5.19, 41.97], [-0.91, 3.11, 41.97], [-10.88, -0.0, 40.16], [-0.91, 4.15, 40.16], [-0.91, 2.07, 40.16], [-0.91, -0.0, 40.16], [-10.88, 3.11, 38.36], [-0.91, 1.03, 38.36], [-0.91, 5.19, 38.36], [-0.91, 3.11, 38.36], [-10.84, 0.01, 36.73], [-0.75, 4.13, 36.56], [-1.07, 2.03, 36.53], [-0.88, 0.0, 36.58], [-10.83, 3.11, 34.48], [-0.36, 1.11, 34.77], [-0.96, 5.27, 34.84], [-0.95, 3.12, 34.61], [-10.7, 5.54, 33.41], [-1.27, 4.39, 32.97], [-1.48, 1.67, 33.02], [-0.51, 6.21, 33.21], [-2.9, -0.01, 54.61], [-4.9, 4.38, 54.6], [-4.89, 1.84, 54.6], [-4.9, -0.01, 54.36], [-2.9, 3.11, 52.87], [-4.91, 1.02, 52.71], [-4.89, 5.2, 52.71], [-4.9, 3.11, 52.9], [-2.9, -0.01, 50.96], [-4.9, 4.15, 50.97], [-4.89, 2.08, 50.97], [-4.9, -0.0, 50.93], [-2.9, 3.11, 49.19], [-4.9, 1.03, 49.19], [-4.9, 5.19, 49.19], [-4.9, 3.11, 49.19], [-2.9, -0.0, 47.39], [-4.9, 4.15, 47.39], [-4.9, 2.07, 47.39], [-4.9, -0.0, 47.39], [-2.9, 3.11, 45.58], [-4.9, 1.03, 45.58], [-4.9, 5.19, 45.58], [-4.9, 3.11, 45.58], [-2.9, -0.0, 43.77], [-4.9, 4.15, 43.77], [-4.9, 2.07, 43.77], [-4.9, -0.0, 43.77], [-2.9, 3.11, 41.97], [-4.9, 1.03, 41.97], [-4.9, 5.19, 41.97], [-4.9, 3.11, 41.97], [-2.9, -0.0, 40.16], [-4.9, 4.15, 40.16], [-4.9, 2.07, 40.16], [-4.9, -0.0, 40.16], [-2.9, 3.11, 38.36], [-4.9, 1.03, 38.36], [-4.9, 5.19, 38.36], [-4.9, 3.11, 38.36], [-2.9, -0.01, 36.54], [-4.72, 4.2, 36.52], [-4.97, 2.1, 36.57], [-4.94, -0.01, 36.59], [-2.89, 3.12, 34.84], [-4.85, 0.91, 34.85], [-5.61, 5.1, 34.81], [-4.83, 3.09, 34.64], [-2.99, 3.71, 30.71], [-4.51, 4.51, 33.07], [-4.58, 1.79, 32.96], [-5.45, 0.02, 33.25], [-6.89, -0.01, 54.61], [-8.89, 4.38, 54.6], [-8.88, 1.84, 54.6], [-8.89, -0.01, 54.36], [-6.89, 3.11, 52.87], [-8.9, 1.02, 52.71], [-8.88, 5.2, 52.71], [-8.89, 3.11, 52.9], [-6.89, -0.01, 50.96], [-8.89, 4.15, 50.97], [-8.88, 2.08, 50.97], [-8.89, -0.0, 50.93], [-6.89, 3.11, 49.19], [-8.88, 1.03, 49.19], [-8.88, 5.19, 49.19], [-8.88, 3.11, 49.19], [-6.89, -0.0, 47.39], [-8.88, 4.15, 47.39], [-8.88, 2.07, 47.39], [-8.88, -0.0, 47.39], [-6.89, 3.11, 45.58], [-8.88, 1.03, 45.58], [-8.88, 5.19, 45.58], [-8.88, 3.11, 45.58], [-6.89, -0.0, 43.77], [-8.88, 4.15, 43.77], [-8.88, 2.07, 43.77], [-8.88, -0.0, 43.77], [-6.89, 3.11, 41.97], [-8.88, 1.03, 41.97], [-8.88, 5.19, 41.97], [-8.88, 3.11, 41.97], [-6.89, -0.0, 40.16], [-8.88, 4.15, 40.16], [-8.88, 2.07, 40.16], [-8.88, -0.0, 40.16], [-6.89, 3.11, 38.36], [-8.88, 1.03, 38.36], [-8.88, 5.19, 38.36], [-8.88, 3.11, 38.36], [-6.95, 0.07, 36.73], [-8.83, 4.92, 35.24], [-8.87, 2.53, 36.51], [-8.9, 0.11, 36.71], [-6.84, 2.81, 34.62], [-9.06, 0.89, 34.96], [-8.34, 4.16, 33.05], [-8.82, 2.85, 34.46], [-7.28, 0.5, 33.45], [-8.99, 5.57, 31.47], [-9.3, 1.61, 32.76], [-8.94, 5.95, 33.43]], "largest_force_eV_per_A": 0.022}, "notes_on_the_results": {"warnings": ["The slab of Li₃N carries a field, by which its levels are put 0.25 eV higher at the interface than in its middle. The values are less sure for that.", "Alone, the slab of Li₃N has states deep in its gap, as a face that isn't fully reconstructed does. Its bare levels, the dipole and the work may therefore be far from a real surface's, and so may the line-up where the crystals hardly bond.", "In r²SCAN's narrower gaps the two crystals' bands overlap, so charge that passes between them may make the offsets too small.", "The joined cell has rearranged, moving an atom of Li in Li₃N by 3.4 Å, and another search could end elsewhere.", "The crystals have begun to react or mix, and the values include that. These atoms have lost at least half of their shortest bonds to their own crystal, and are bonded to the other: 1 Li of Li₃N (from N to O).", "Alone, the slab of Li₃N has rearranged, moving an atom of Li by 2.5 Å, much as in the joined cell. Its bare levels are that slab's, and the work is measured against it."]}, "run_times": ["structure search with the learned potential PET-MAD and D3 (324 atoms): 1,235 s on 16 vCPUs (AMD EPYC).", "r²SCAN+rVV10 potentials and edges of a bulk crystal in our DFT code, 2 runs (4 to 14 atoms): 4 to 10 s each on 16 vCPUs (AMD EPYC).", "HSE06 band edges of a bulk crystal in our DFT code, 2 runs (4 to 14 atoms): 6 to 15 s each on 16 vCPUs (AMD EPYC).", "r²SCAN+rVV10 relaxation of a slab in our DFT code, 6 runs (156 to 324 atoms): 242 to 4,092 s each on 16 vCPUs (AMD EPYC, Intel Xeon).", "r²SCAN+rVV10 single point of a slab in our DFT code, 5 runs (156 to 324 atoms): 108 to 692 s each on 16 vCPUs (AMD EPYC, Intel Xeon)."]}